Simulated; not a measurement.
{"material": "R-3 Zn₂SiO₄(21-31) on P-3m1 GeSb₄Te₇(0001)", "family": "junctions of semiconductors and insulators", "design": {"substrate": "GeSb4Te7", "film": "Zn2SiO4", "fit": 1}, "method": "Our DFT code. r²SCAN+rVV10 with PAW at 480 eV and a dipole correction, on two stoichiometric slabs that meet at one interface, in vacuum. A metal's slab is about 12 Å thick, and another's about 18 to 22 Å, or less in the densest crystals. The learned potential PET-MAD, with D3, thins the strained film, relaxes each slab's far face, and searches the placings of a few stored endings. It moves a magnetic metal, and some other magnets, only as a whole, and those thin as a usual metal does. For up to three pairs of endings, DFT then relaxes up to 6 Å on each side of the interface, with the rest of the film rigid, and the same atoms of each slab alone. The values are those of the pair with the highest work of separation less the cost of its two cuts, which is the potential's less what the bare slabs gain in DFT. Band edges are the unstrained bulk crystals' in HSE06, plus spin–orbit shifts from r²SCAN in VASP where an element is as heavy as Cu (in a magnet, only with Se, Br, Te or I). They are lined up by the atoms' potentials in each slab's middle, and followed to the interface along any field there. Where a metal's carriers enter r²SCAN's own bands, they are read just behind the relaxed atoms. The crystals were relaxed once beforehand in VASP's r²SCAN+rVV10, and PET-MAD ranked their faces.", "check_against_measurements": {"summary": "The valence offsets were compared with published measurements on 103 pairs, whatever face was measured, and the conduction offsets on 40, many of them derived from measured gaps. They were 0.91 and 0.93 eV off (root mean square). Half of the valence offsets were within 0.38 eV, but 19 missed by over 1 eV, and the worst by 3.9 eV. Sorted afterwards, those with a face that is said to be made neutral by a partly filled plane, or with a warning of a field, did no better than predicting no change, and those with a gap of over 6 eV were about 1.2 eV off. The work and the dipole are unchecked. About a fifth of the library was added after this comparison: most of its magnets, ordered alloys and semimetals, every crystal of over 24 atoms, and those with Pr, Nd or a noble gas.", "properties": {"valence offset": {"bar": "missed, with a mean error in a change of 0.92 eV, against a bar of 0.35 and 1.76 for predicting no change", "least_change_taken_as_resolved": "0.95 eV"}, "conduction offset": {"bar": "missed, with a mean error in a change of 0.70 eV, against a bar of 0.35 and 1.42 for predicting no change", "least_change_taken_as_resolved": "0.95 eV"}}}, "no_result": "The band edges of bulk GeSb₄Te₇ couldn't be calculated, so no DFT was run on the interface. The electrons did not reach self-consistency.", "run_times": ["structure search with the learned potential PET-MAD and D3 (306 atoms): 819 s on 16 vCPUs (Intel Xeon).", "r²SCAN+rVV10 potentials and edges of a bulk crystal in our DFT code, 2 runs (12 to 42 atoms): 16 to 17 s each on 16 vCPUs (AMD EPYC, Intel Xeon).", "HSE06 band edges of a bulk crystal in our DFT code (12 atoms): 36 s on 16 vCPUs (AMD EPYC).", "HSE06 band edges of a bulk crystal in our DFT code (42 atoms): 19 s on 60 vCPUs (AMD EPYC)."]}